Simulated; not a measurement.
{"formula": "TiMnAl2", "space_group": "Cmcm", "property": "magnetocrystalline anisotropy and orbital moments", "method": {"name": "r²SCAN with spin–orbit coupling, in the projected form, by second variation, summed by tetrahedra", "program": "dft", "known_error": "On 20 ferromagnetic metals in our tests, given their measured structures and orders, it had the measured easy direction for 16 and the anisotropy constant within a factor of two for 10, but another order can reverse its sign. r²SCAN has no unique form for spins that can tilt. On 60 random magnets with small cells, in the DFT code but with smearing, older PAW data and coarser k-meshes, the spin–orbit part in its multicollinear form, which we trust less, differed from the projected form's by a median of 21%, and had the other sign for 6. In the projected form, second variation came within 10% of self-consistent runs for 56 of the 58 of those that had both."}, "notes": ["These values belong to the calculated collinear order, which may well not be the real one, and another order would have others.", "The anisotropy field is 2K/M, the magnetic hardness is √(K/μ₀M²), and the bound on the energy product is for a coercivity as large as that field.", "The anisotropy is for 0 K, and includes the dipolar energy. We haven't tested the orbital moments against measurements.", "The remaining notes are on the crystal's structure and ground state.", "r²SCAN can give a metal moments that are too large, or that the real one lacks, and can choose the wrong order."], "structure": {"cell": {"a": 4.07, "b": 9.538, "c": 6.47}, "sites": [["Ti", "4c", 0, 0.0768, 0.25], ["Mn", "4c", 0, 0.7929, 0.25], ["Al", "8f", 0, 0.3692, 0.0494]], "relaxed_in": "r²SCAN", "starting_structure": "a guess, made by putting other elements into a known structure and scaling its cell"}, "values": {"anisotropy_constant_MJ_per_m3": 0.23, "anisotropy_energy_meV_per_magnetic_atom": 0.089, "easy_axis": "a", "hard_axis": "b", "direction_is_clear_of_the_k_point_error": true, "anisotropy_field_T": 1.2, "magnetic_hardness_parameter": 1.1, "bound_on_the_energy_product_kJ_per_m3": 47, "spin_magnetisation_T": 0.49, "orbital_moments_μB": {"spins along a": {"Ti": -0.016, "Mn": 0.017}, "spins along c": {"Ti": -0.011, "Mn": 0.018}}}, "ground_state": {"method": "r²SCAN", "program": "dft", "energy_above_hull_meV_per_atom": 149, "magnetic_order": "ferrimagnetic"}, "notes_on_the_results": {"notes": ["Spin–orbit coupling is added to the collinear state by second variation. In r²SCAN the spin moments within atomic spheres are Ti −0.56, Mn 3.20 μB. The magnetic atoms are taken to be those of Mn.", "The easiest direction is a. Spins along c cost 0.089 meV per magnetic atom more, and along b, the hardest, 0.104. The barrier between the first two is K = 0.227 MJ/m³, to within about 0.006 from the k-points and how they are summed.", "In meV per magnetic atom, the energy along c less that along a is made of +0.089 from spin–orbit coupling in second variation with smearing, +0.004 from removing the smearing and −0.004 from the dipolar fields between the atoms (without a sample's shape). Half the change in each element's spin–orbit energy is Ti +0.026, Mn +0.064, Al −0.001. That splits what two elements cause together equally between them, and would add up to the first part if second order were exact.", "Orbital moments are means over a site's atoms, projected on orthogonalised (Löwdin) atomic orbitals, in second variation, and positive where parallel to the atom's spin.", "The dipolar part is summed over the spin density of the run without spin–orbit coupling. It leaves out each atom's field on itself, taking an atom to be all the points that lie nearest to it. With touching spheres as the atoms, it would be −0.006 meV per magnetic atom, in place of −0.004.", "In its projected form, r²SCAN sees the spin density only along the direction that is being tested, so a tilt of the spins away from that direction has no exchange field.", "The finest k-mesh has 2,880 points. The directions' energies are summed on it by tetrahedra, which have no smearing but converge more slowly with the k-mesh. The density, the spin and orbital moments and the elements' shares have a Gaussian smearing of 0.1 eV. The PAW data and the cutoff, of 528 eV, are the defaults of the DFT code."]}, "run_times": {"this_property": ["r²SCAN single point (8 atoms, 360 k-points, spin-polarised): 33 s on 4 vCPUs (Intel Xeon).", "NumPy and SciPy, dipolar sum over the spin density: 6 s on 4 vCPUs (Intel Xeon).", "r²SCAN single point with force-theorem magnetic anisotropy, continued from the converged state (8 atoms, 360 k-points, 2,880-point k-mesh for the non-self-consistent bands, spin-polarised): 5.5 min on 4 vCPUs (Intel Xeon).", "Together these used 25 vCPU-minutes."]}}